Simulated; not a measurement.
{"subject": "Diffusion of Au along the coincidence interface of Cu(111) with N-terminated WC-type TaN(0001)", "series": ["Solutes and the host's own atoms diffusing along the coincidence interface of Cu(111) with N-terminated WC-type TaN(0001), in which the moving element changes", "Diffusion of Au along interfaces of Cu (fcc), in which the liner or cap changes"], "method": "Plane-wave PAW r²SCAN, at a cutoff of 510 eV, with no spin–orbit coupling, zero-point energy, tunnelling or entropy. The periodic cell has 147 sites and one defect, 8.8 Å from its images. Its size is fixed, as are the atoms at its second interface, 14.0 Å away through the Cu and 9.9 Å on the other side. The perfect crystal's cell has 108 sites, and meshes that are about as dense. A learned potential proposed the defect's forms and the hops between them, some of several atoms at once, from 4.5 Å into the Cu, where heights are negative, to 1.0 Å beyond the interface. The guest wasn't tried on the sites of the TaN or inside that, where it may lie lower. An optimiser of ours then relaxed on r²SCAN's forces the forms that might be lowest, and the forms and saddles of the lowest routes, aiming at 0.03 eV/Å, on 6 k-points and with a Gaussian smearing of 0.25 eV. Those runs had no spin. It passed by those of the host's hops that the potential, corrected by the case's DFT results, put about 0.3 eV or more under their route's top. Hops in which atoms pass from site to site in a ring round the cell were left out. Each relaxed hop was traced from end to end, in steps that move no atom by more than about 1 Å, so a short one may have no points but its ends and its top. No frequencies were calculated. Each energy is a single point on 35 k-points, with a search for lower electronic states, extrapolated from a smearing of 0.15 eV. There the program solves a few k-points and interpolates to the rest, and the search's trials take a coarser mesh. The other methods are such single points on r²SCAN's deciding structures, on 35 k-points, scaled to their own volume of Cu: PBEsol (480 eV, lengths × 0.9964) and RPBE (480 eV, lengths × 1.0269). Lengths, charges and moments are r²SCAN's. A route is a chain of hops that carries Au on without end, at least partly along the named direction, and its migration barrier is its highest point over that defect's lowest form. A guest and its vacancy or extra atom travel together, within about half the cell's width, so routes on which they part are left out. Each activation energy counts from the lowest state in its own cell, so where the interface binds the mover it can have a higher one than the crystal and still carry more. An activation energy adds the cost of forming that defect from the lowest state of Au in the same cell, with the host's atoms taken from or given to the perfect crystal.", "known_errors": "In random cases without a gap, a second search, twice as hard and on another potential, changed the easiest direction's value by 0.03 eV on average (2% of the mean value), and by over 0.1 eV in 4 of 32, and the other direction's by 0.02 eV on average (1% of the mean value), and by over 0.1 eV in 3 of 32. In tests, mostly of metals' grain boundaries, a new search in a cell of about twice the area changed the easiest direction's value by 0.15 eV on average (8% of the mean value), and by over 0.1 eV in 7 of 12, and the other direction's by 0.13 eV on average (6% of the mean value), and by over 0.1 eV in 3 of 11. One ordered boundary or interface at 0 K isn't a real one, which is more disordered and has many routes.", "lab_check": "This sort missed its lab check, of activation energies along wires' interfaces. Differences between liners or caps were off by 0.39 eV, or 128% of their measured size. Real liners and caps are often amorphous, and ours are crystals.", "clean_interface": {"method": "r²SCAN", "surface_cells_of_wire_and_partner": [4, 3], "angle_between_their_shortest_lattice_vectors_deg": 30.0, "wire_strain_percent": 0, "partner_principal_strains_percent": [-0.6, -0.6], "wire_thickness_A": 14.0, "partner_thickness_A": 9.9, "wire_atoms_in_a_full_layer": 12, "wire_atoms_added_at_the_interface": 0, "wires_outer_layers": [{"atoms": 12, "spacing_from_the_partners_first_layer_A": 1.65}], "pairs_across_the_interface": {"Cu-N": {"shortest_A": 1.88, "within_2.44_A": {"pairs_per_nm2": 31.6, "mean_A": 2.1}}, "Cu-Ta": {"shortest_A": 2.92, "within_3.62_A": {"pairs_per_nm2": 40.6, "mean_A": 3.34}}}, "work_of_parting_one_layer_within_the_wire_J_m2": 3.32, "found_by": "learned potentials' searches over translations and the number of the wire's atoms, with the lowest forms relaxed in r²SCAN. The orientation and termination were chosen, and the interface was kept sharp."}, "in_the_perfect_crystal": [{"defect": "Au on a site", "searched": {"PET-MAD": {"starts": 5, "forms": 1}, "r²SCAN": {"forms": 1}}, "forms": [{"form": "A", "Au": {"neighbours_A": {"Cu": [2.59, 2.59, 2.59, 2.6, 2.6, 2.6, 2.6, 2.6, 2.6, 2.6, 2.6, 2.6]}, "next_atom_beyond_those_A": 3.58, "Voronoi_volume_A3": 12.4, "from_the_nearest_Cu_site_A": 0.0, "Bader_charge_e": -0.59}, "over_the_lowest_form_eV": {"r²SCAN": 0.0}}], "lowest_form_over_the_lowest_state_of_Au_here_eV": {"r²SCAN": 0.0, "PBEsol": 0.0, "RPBE": 0.0}}, {"defect": "Au in place of Cu, with one Cu vacancy", "searched": {"PET-MAD": {"starts": 20, "forms": 8, "paths": 19}, "r²SCAN": {"forms": 2, "paths": 2, "further_tops_looked_at": 3}}, "forms": [{"form": "A", "Au": {"neighbours_A": {"Cu": [2.55, 2.55, 2.55, 2.55, 2.59, 2.59, 2.63, 2.63, 2.63, 2.63, 2.67]}, "next_atom_beyond_those_A": 3.47, "Voronoi_volume_A3": 13.5, "from_the_nearest_Cu_site_A": 0.12, "Bader_charge_e": -0.56}, "emptiest_Cu_site_before_it_was_emptied": {"neighbours_A": {"Cu": [2.53, 2.53, 2.53, 2.53, 2.53, 2.53, 2.53, 2.53, 2.53, 2.53, 2.53, 2.53]}, "next_atom_beyond_those_A": 3.58, "Voronoi_volume_A3": 11.4}, "nearest_atom_to_that_site_now_A": 2.41, "Au_to_that_A": 2.41, "over_the_lowest_form_eV": {"r²SCAN": 0.0}}, {"form": "B", "Au": {"neighbours_A": {"Cu": [2.58, 2.59, 2.59, 2.59, 2.59, 2.59, 2.59, 2.59, 2.6, 2.6, 2.6, 2.6]}, "next_atom_beyond_those_A": 3.58, "Voronoi_volume_A3": 12.3, "from_the_nearest_Cu_site_A": 0.02, "Bader_charge_e": -0.61}, "emptiest_Cu_site_before_it_was_emptied": {"neighbours_A": {"Cu": [2.53, 2.53, 2.53, 2.53, 2.53, 2.53, 2.53, 2.53, 2.53, 2.53, 2.53, 2.53]}, "next_atom_beyond_those_A": 3.58, "Voronoi_volume_A3": 11.4}, "nearest_atom_to_that_site_now_A": 2.49, "Au_to_that_A": 3.56, "over_the_lowest_form_eV": {"r²SCAN": 0.16}}], "lowest_form_over_the_lowest_state_of_Au_here_eV": {"r²SCAN": 0.99, "PBEsol": 1.1, "RPBE": 0.87}, "main_hops": [{"hop": 1, "between_forms": ["A", "B"], "atoms_that_move_A": [["Cu", 2.47]], "Cu_at_the_top": {"neighbours_A": {"Cu": [2.33, 2.33, 2.37, 2.37, 2.65, 2.69, 2.83], "Au": [2.7]}, "next_atom_beyond_those_A": 3.25, "Voronoi_volume_A3": 14.5, "Bader_charge_e": 0.12}, "top_over_its_two_ends_eV": {"r²SCAN": [0.81, 0.65]}, "top_over_the_lowest_form_eV": {"r²SCAN": 0.81}}, {"hop": 2, "between_forms": ["A", "A"], "atoms_that_move_A": [["Au", 2.3]], "Au_at_the_top": {"neighbours_A": {"Cu": [2.44, 2.44, 2.45, 2.45, 2.75, 2.75, 2.76, 2.76]}, "next_atom_beyond_those_A": 3.31, "Voronoi_volume_A3": 15.3, "Bader_charge_e": -0.45}, "top_over_its_two_ends_eV": {"r²SCAN": [0.81, 0.81]}, "top_over_the_lowest_form_eV": {"r²SCAN": 0.81}}], "lowest_route_in_any_direction": {"hops_in_a_repeat": 7, "repeat_A": 2.53, "highest_hop": 2, "migration_barrier_eV": {"r²SCAN": 0.81, "PBEsol": 0.83, "RPBE": 0.7}}}, {"defect": "Au as an interstitial, or on a site beside an interstitial Cu atom", "not_calculated": "The learned potential put this defect's forms, and any routes that it found, over 1 eV above another's."}], "at_the_interface": [{"defect": "Au on a site", "searched": {"PET-MAD": {"starts": 20, "forms": 4}, "r²SCAN": {"forms": 2}}, "forms": [{"form": "A", "Au": {"height_A": -2.82, "neighbours_A": {"Cu": [2.58, 2.58, 2.58, 2.59, 2.59, 2.59, 2.6, 2.6, 2.6, 2.64, 2.64, 2.64]}, "next_atom_beyond_those_A": 3.45, "Voronoi_volume_A3": 12.5, "from_the_nearest_Cu_site_A": 0.02, "Bader_charge_e": -0.58}, "over_the_lowest_form_eV": {"r²SCAN": 0.0}}, {"form": "B", "Au": {"height_A": -2.91, "neighbours_A": {"Cu": [2.5, 2.56, 2.56, 2.58, 2.59, 2.59, 2.6, 2.61, 2.61, 2.62, 2.62, 2.66]}, "next_atom_beyond_those_A": 3.54, "Voronoi_volume_A3": 12.3, "from_the_nearest_Cu_site_A": 0.02, "Bader_charge_e": -0.58}, "over_the_lowest_form_eV": {"r²SCAN": 0.09}}], "lowest_form_over_the_lowest_state_of_Au_here_eV": {"r²SCAN": 0.0, "PBEsol": 0.0, "RPBE": 0.0}}, {"defect": "Au in place of Cu, with one Cu vacancy", "searched": {"PET-MAD": {"starts": 96, "forms": 61, "paths": 136}, "r²SCAN": {"forms": 14, "paths": 13, "further_tops_looked_at": 5}}, "forms": [{"form": "A", "Au": {"height_A": -2.74, "neighbours_A": {"Cu": [2.55, 2.55, 2.56, 2.56, 2.58, 2.6, 2.61, 2.63, 2.66, 2.67, 2.7]}, "next_atom_beyond_those_A": 3.31, "Voronoi_volume_A3": 13.5, "from_the_nearest_Cu_site_A": 0.12, "Bader_charge_e": -0.54}, "emptiest_Cu_site_before_it_was_emptied": {"height_A": -0.77, "neighbours_A": {"N": [2.13, 2.14]}, "next_atom_beyond_those_A": 2.48, "Voronoi_volume_A3": 10.9}, "nearest_atom_to_that_site_now_A": 2.16, "Au_to_that_A": 2.41, "over_the_lowest_form_eV": {"r²SCAN": 0.0}}, {"form": "B", "Au": {"height_A": -1.08, "neighbours_A": {"N": [2.04], "Cu": [2.45, 2.48, 2.52, 2.57, 2.58, 2.61, 2.61, 2.77]}, "next_atom_beyond_those_A": 3.27, "Voronoi_volume_A3": 12.8, "from_the_nearest_Cu_site_A": 0.2, "Bader_charge_e": -0.23}, "emptiest_Cu_site_before_it_was_emptied": {"height_A": -0.77, "neighbours_A": {"N": [2.13, 2.14]}, "next_atom_beyond_those_A": 2.48, "Voronoi_volume_A3": 10.9}, "nearest_atom_to_that_site_now_A": 2.17, "Au_to_that_A": 2.33, "over_the_lowest_form_eV": {"r²SCAN": 0.72}}, {"form": "C", "Au": {"height_A": -1.0, "neighbours_A": {"N": [2.35, 2.42], "Cu": [2.5, 2.5, 2.55, 2.56, 2.59, 2.6, 2.62, 2.65, 2.65]}, "next_atom_beyond_those_A": 3.05, "Voronoi_volume_A3": 12.1, "from_the_nearest_Cu_site_A": 0.25, "Bader_charge_e": -0.22}, "emptiest_Cu_site_before_it_was_emptied": {"height_A": -0.77, "neighbours_A": {"N": [2.13, 2.14]}, "next_atom_beyond_those_A": 2.48, "Voronoi_volume_A3": 10.9}, "nearest_atom_to_that_site_now_A": 2.17, "Au_to_that_A": 4.19, "over_the_lowest_form_eV": {"r²SCAN": 1.03}}, {"form": "D", "Au": {"height_A": -0.97, "neighbours_A": {"N": [2.36, 2.39, 2.85], "Cu": [2.45, 2.52, 2.52, 2.53, 2.64, 2.68, 2.71, 2.83]}, "next_atom_beyond_those_A": 3.05, "Voronoi_volume_A3": 13.0, "from_the_nearest_Cu_site_A": 0.37, "Bader_charge_e": -0.14}, "emptiest_Cu_site_before_it_was_emptied": {"height_A": -0.98, "neighbours_A": {"N": [1.88], "Cu": [2.42, 2.42, 2.42, 2.48, 2.48, 2.48, 2.59, 2.59, 2.59]}, "next_atom_beyond_those_A": 3.41, "Voronoi_volume_A3": 10.5}, "nearest_atom_to_that_site_now_A": 1.88, "Au_to_that_A": 2.16, "over_the_lowest_form_eV": {"r²SCAN": 1.32}}], "lowest_form_over_the_lowest_state_of_Au_here_eV": {"r²SCAN": 0.25, "PBEsol": 0.36, "RPBE": 0.11}, "main_hops": [{"hop": 1, "between_forms": ["B", "D"], "atoms_that_move_A": [["Au", 2.0]], "Au_at_the_top": {"height_A": -0.94, "neighbours_A": {"N": [2.29, 2.55, 2.62], "Cu": [2.4, 2.44, 2.49, 2.61, 2.71]}, "next_atom_beyond_those_A": 2.99, "Voronoi_volume_A3": 13.7, "Bader_charge_e": -0.09}, "top_over_its_two_ends_eV": {"r²SCAN": [0.76, 0.16]}, "top_over_the_lowest_form_eV": {"r²SCAN": 1.48}}, {"hop": 2, "between_forms": ["C", "D"], "atoms_that_move_A": [["Cu", 2.23]], "Cu_at_the_top": {"height_A": -0.66, "neighbours_A": {"N": [2.08, 2.25, 2.39], "Cu": [2.33, 2.39, 2.41]}, "next_atom_beyond_those_A": 2.71, "Voronoi_volume_A3": 12.4, "Bader_charge_e": 0.44}, "top_over_its_two_ends_eV": {"r²SCAN": [0.51, 0.22]}, "top_over_the_lowest_form_eV": {"r²SCAN": 1.54}}], "lowest_route_along_[-101]": {"hops_in_a_repeat": 11, "repeat_A": {"[-101]": 5.06, "[1-21]": 0.0}, "highest_hop": 2, "migration_barrier_eV": {"r²SCAN": 1.54, "PBEsol": 1.5, "RPBE": 1.43}}, "lowest_route_along_[1-21]": {"hops_in_a_repeat": 11, "repeat_A": {"[-101]": 2.53, "[1-21]": 4.38}, "highest_hop": 2, "migration_barrier_eV": {"r²SCAN": 1.54, "PBEsol": 1.5, "RPBE": 1.43}}}, {"defect": "Au as an interstitial, or on a site beside an interstitial Cu atom", "not_calculated": "The learned potential put this defect's forms, and any routes that it found, over 1 eV above another's."}], "result": {"in the perfect crystal": {"carried_in_r²SCAN_by": "Au in place of Cu, with one Cu vacancy", "activation_energy_eV": {"r²SCAN": 1.79, "PBEsol": 1.93, "RPBE": 1.57}}, "along [-101]": {"carried_in_r²SCAN_by": "Au in place of Cu, with one Cu vacancy", "activation_energy_eV": {"r²SCAN": 1.79, "PBEsol": 1.86, "RPBE": 1.54}}, "along [1-21]": {"carried_in_r²SCAN_by": "Au in place of Cu, with one Cu vacancy", "activation_energy_eV": {"r²SCAN": 1.79, "PBEsol": 1.86, "RPBE": 1.54}}, "segregation_energy_eV_negative_if_bound": {"r²SCAN": -0.02, "PBEsol": -0.04, "RPBE": -0.06}, "easiest_top_over_the_lowest_state_in_the_perfect_crystal_eV": {"r²SCAN": 1.77, "PBEsol": 1.82, "RPBE": 1.48}, "easiest_direction_less_the_perfect_crystal_eV": {"r²SCAN": 0.0, "PBEsol": -0.07, "RPBE": -0.03}, "agreement": "In PBEsol the activation energy is lower along the interface. In r²SCAN and RPBE the difference is within 0.05 eV of zero. They span 0.07 eV, or 100% of the largest.", "with_the_segregation_energy_counted": {"about": "That difference plus the segregation energy is the change in the activation energy of the flux of Au, while it's dilute and in equilibrium with the perfect crystal. A strongly bound one soon fills its sites, and then gains less.", "easiest_direction_less_the_perfect_crystal_eV": {"r²SCAN": -0.03, "PBEsol": -0.11, "RPBE": -0.09}, "agreement": "In PBEsol and RPBE that flux has a lower activation energy along the interface. In r²SCAN the difference is within 0.05 eV of zero. They span 0.08 eV, or 73% of the largest."}, "log10_rates": {"about": "The common logarithm of (kT/h) exp(−E/kT), per second, with that activation energy as E. The prefactor is assumed, and entropies and correlation are left out, so it may be off by a few powers of ten.", "at_100_C": {"easiest direction": {"r²SCAN": -11.3, "PBEsol": -12.2, "RPBE": -7.9, "spread": 4.3}, "perfect crystal": {"r²SCAN": -11.3, "PBEsol": -13.2, "RPBE": -8.3, "spread": 4.9}}, "at_400_C": {"easiest direction": {"r²SCAN": -0.3, "PBEsol": -0.8, "RPBE": 1.6, "spread": 2.4}, "perfect crystal": {"r²SCAN": -0.3, "PBEsol": -1.3, "RPBE": 1.4, "spread": 2.7}}}}, "structures": {"of": "Au in place of Cu, with one Cu vacancy, at the interface, relaxed in r²SCAN", "cell_A": [[7.5849, 4.3791, 0.0], [-7.5849, 4.3791, 0.0], [0.0, 0.0, 23.9352]], "interface_at_z_A": 11.97, "symbols": "Ta Ta Ta N N N Ta Ta Ta N N N Ta Ta Ta N N N Cu Cu Cu Cu Cu Cu Cu Cu Cu Cu Cu Cu N N N Ta Ta Ta N N N Ta Ta Ta N N N N N N Ta Ta Ta N N N Ta Ta Ta N N N N N N Ta Ta Ta N N N Ta Ta Ta N N N Cu Cu Cu Cu Cu Cu Cu Cu Cu Cu Cu Cu Cu Cu Cu Cu Cu Cu Cu Cu Cu Cu Cu Cu Cu Cu Cu Cu Cu Cu Cu Cu Cu Cu Cu Cu Cu Cu Cu Cu Cu Cu Cu Cu Cu Cu Cu Cu Cu Cu Cu Cu Cu Cu Cu Cu Cu Cu Cu Cu Cu Cu Cu Cu Cu Cu Cu Cu Cu Cu Au", "lowest_form_A": [[-1.68, 2.92, 19.83], [3.37, 0.01, 19.83], [0.84, 1.46, 19.83], [1.68, 2.92, 20.98], [1.68, 0.0, 21.09], [-0.84, 1.46, 21.1], [-4.21, 7.3, 19.83], [0.84, 4.39, 19.83], [-1.69, 5.84, 19.83], [-0.84, 7.3, 20.98], [-0.84, 4.38, 21.09], [-3.37, 5.84, 21.1], [0.85, 7.3, 19.83], [5.9, 4.39, 19.83], [3.37, 5.84, 19.83], [4.21, 7.3, 20.98], [4.21, 4.38, 21.09], [1.68, 5.84, 21.1], [1.68, 2.92, 22.86], [2.97, 0.68, 22.65], [0.45, 0.78, 22.65], [-0.9, 2.92, 22.65], [-0.84, 7.3, 22.86], [0.45, 5.06, 22.65], [-2.08, 5.16, 22.65], [-3.43, 7.3, 22.65], [4.21, 7.3, 22.86], [5.5, 5.06, 22.65], [2.98, 5.16, 22.65], [1.63, 7.3, 22.65], [1.68, 2.92, 12.86], [1.72, -0.01, 12.76], [-0.87, 1.49, 12.79], [-1.68, 2.93, 14.04], [3.37, 0.01, 14.02], [0.83, 1.45, 13.97], [1.69, 2.93, 15.5], [1.68, 0.0, 15.5], [-0.84, 1.46, 15.51], [3.37, 2.92, 16.92], [3.37, 0.0, 16.93], [0.84, 1.46, 16.92], [1.68, 2.92, 18.34], [1.68, 0.0, 18.34], [-0.84, 1.46, 18.34], [-0.84, 7.31, 12.86], [-0.85, 4.39, 12.76], [-3.37, 5.84, 12.77], [-4.21, 7.31, 14.02], [0.84, 4.39, 14.02], [-1.69, 5.84, 14.02], [-0.84, 7.31, 15.51], [-0.84, 4.39, 15.51], [-3.37, 5.85, 15.51], [0.84, 7.3, 16.92], [0.84, 4.38, 16.92], [-1.68, 5.84, 16.92], [-0.84, 7.3, 18.34], [-0.84, 4.38, 18.34], [-3.37, 5.84, 18.34], [4.22, 7.3, 12.88], [4.21, 4.38, 12.76], [1.68, 5.84, 12.76], [0.85, 7.31, 14.0], [5.9, 4.39, 14.02], [3.37, 5.84, 14.02], [4.21, 7.3, 15.52], [4.21, 4.38, 15.51], [1.68, 5.84, 15.5], [5.9, 7.3, 16.93], [5.9, 4.38, 16.92], [3.37, 5.84, 16.93], [4.21, 7.3, 18.34], [4.21, 4.38, 18.34], [1.68, 5.84, 18.34], [2.96, 2.16, 0.84], [4.23, 0.01, 0.84], [1.68, -0.0, 0.77], [0.4, 2.19, 0.84], [-0.85, 1.45, 2.9], [-2.1, 3.64, 2.88], [0.42, 3.64, 2.88], [1.68, 1.44, 2.88], [0.42, 0.71, 4.95], [-0.84, 2.91, 4.95], [1.69, 2.91, 4.94], [2.95, 0.72, 4.95], [1.69, -0.02, 6.99], [0.44, 2.18, 6.99], [2.97, 2.18, 7.01], [4.21, -0.01, 7.03], [0.42, 3.68, 9.07], [1.76, 1.41, 9.05], [-2.11, 3.68, 9.09], [1.62, 2.84, 10.99], [2.89, 0.67, 11.22], [-0.9, 2.9, 11.31], [0.43, 6.54, 0.84], [1.7, 4.39, 0.84], [-0.84, 4.37, 0.77], [-2.13, 6.57, 0.84], [-3.37, 5.83, 2.9], [-4.63, 8.02, 2.88], [-2.11, 8.02, 2.88], [-0.85, 5.82, 2.88], [-2.11, 5.09, 4.95], [-3.36, 7.29, 4.95], [-0.84, 7.28, 4.95], [0.42, 5.09, 4.94], [-0.84, 4.36, 7.0], [-2.11, 6.54, 7.02], [0.43, 6.53, 7.0], [1.69, 4.37, 7.02], [-2.16, 7.96, 9.08], [-0.84, 5.81, 9.07], [-3.38, 5.81, 9.15], [-4.65, 8.02, 9.09], [-0.85, 7.29, 10.99], [0.44, 5.06, 11.2], [-2.11, 5.15, 11.21], [-3.47, 7.27, 11.21], [5.48, 6.54, 0.84], [6.76, 4.39, 0.84], [4.21, 4.38, 0.77], [2.93, 6.57, 0.84], [1.68, 5.83, 2.9], [0.43, 8.02, 2.88], [2.94, 8.02, 2.88], [4.21, 5.82, 2.88], [2.95, 5.1, 4.95], [1.69, 7.28, 4.95], [4.21, 7.29, 4.95], [5.48, 5.1, 4.95], [4.21, 4.36, 7.01], [2.95, 6.55, 7.02], [5.47, 6.56, 7.0], [6.74, 4.34, 7.0], [2.93, 8.0, 9.08], [4.18, 5.8, 9.09], [1.69, 5.83, 9.15], [0.46, 7.96, 9.04], [4.19, 7.3, 11.0], [5.5, 5.03, 11.3], [2.95, 5.15, 11.21], [1.59, 7.34, 11.22], [-0.8, 1.41, 9.23]], "top_of_the_easiest_route_A": [[-1.68, 2.92, 19.83], [3.37, 0.01, 19.83], [0.84, 1.46, 19.83], [1.68, 2.92, 20.98], [1.68, 0.0, 21.09], [-0.84, 1.46, 21.1], [-4.21, 7.3, 19.83], [0.84, 4.39, 19.83], [-1.69, 5.84, 19.83], [-0.84, 7.3, 20.98], [-0.84, 4.38, 21.09], [-3.37, 5.84, 21.1], [0.85, 7.3, 19.83], [5.9, 4.39, 19.83], [3.37, 5.84, 19.83], [4.21, 7.3, 20.98], [4.21, 4.38, 21.09], [1.68, 5.84, 21.1], [1.68, 2.92, 22.86], [2.97, 0.68, 22.65], [0.45, 0.78, 22.65], [-0.9, 2.92, 22.65], [-0.84, 7.3, 22.86], [0.45, 5.06, 22.65], [-2.08, 5.16, 22.65], [-3.43, 7.3, 22.65], [4.21, 7.3, 22.86], [5.5, 5.06, 22.65], [2.98, 5.16, 22.65], [1.63, 7.3, 22.65], [1.68, 2.92, 12.85], [1.65, -0.01, 12.8], [-0.88, 1.45, 12.76], [-1.68, 2.93, 14.01], [3.37, -0.0, 14.0], [0.83, 1.46, 14.01], [1.68, 2.92, 15.5], [1.68, 0.0, 15.51], [-0.85, 1.46, 15.51], [3.37, 2.92, 16.92], [3.37, 0.0, 16.92], [0.84, 1.46, 16.92], [1.68, 2.92, 18.34], [1.68, 0.0, 18.34], [-0.84, 1.46, 18.34], [-0.85, 7.31, 12.87], [-0.86, 4.4, 12.75], [-3.35, 5.88, 12.81], [-4.22, 7.3, 14.02], [0.84, 4.38, 14.0], [-1.68, 5.84, 14.03], [-0.84, 7.3, 15.52], [-0.84, 4.38, 15.51], [-3.38, 5.84, 15.51], [0.84, 7.3, 16.93], [0.84, 4.38, 16.92], [-1.69, 5.84, 16.93], [-0.84, 7.3, 18.34], [-0.84, 4.38, 18.34], [-3.37, 5.84, 18.34], [4.25, 7.3, 12.83], [4.22, 4.38, 12.76], [1.69, 5.84, 12.76], [0.84, 7.29, 14.02], [5.89, 4.38, 14.02], [3.37, 5.85, 14.0], [4.21, 7.3, 15.51], [4.21, 4.38, 15.5], [1.68, 5.84, 15.5], [5.9, 7.3, 16.92], [5.9, 4.38, 16.93], [3.37, 5.84, 16.92], [4.21, 7.3, 18.34], [4.21, 4.38, 18.34], [1.68, 5.84, 18.34], [2.96, 2.17, 0.83], [4.24, 0.02, 0.84], [1.69, 0.0, 0.77], [0.4, 2.2, 0.84], [-0.84, 1.46, 2.91], [-2.09, 3.65, 2.88], [0.42, 3.65, 2.88], [1.69, 1.45, 2.87], [0.44, 0.74, 4.94], [-0.83, 2.92, 4.96], [1.7, 2.92, 4.94], [2.97, 0.74, 4.92], [1.71, 0.0, 6.96], [0.43, 2.18, 7.02], [2.98, 2.2, 6.98], [4.24, 0.01, 6.97], [0.4, 3.63, 9.07], [1.71, 1.45, 9.01], [-0.83, 1.5, 9.21], [-2.11, 3.7, 9.07], [1.71, 2.88, 10.98], [0.43, 0.81, 11.23], [0.43, 6.55, 0.84], [1.7, 4.39, 0.84], [-0.84, 4.38, 0.77], [-2.12, 6.58, 0.84], [-3.36, 5.84, 2.89], [-4.62, 8.02, 2.88], [-2.1, 8.04, 2.88], [-0.83, 5.84, 2.88], [-2.08, 5.12, 4.93], [-3.35, 7.31, 4.94], [-0.81, 7.31, 4.94], [0.44, 5.11, 4.95], [-0.83, 4.39, 7.0], [-2.06, 6.59, 6.99], [0.47, 6.58, 7.02], [1.7, 4.37, 7.02], [-2.08, 8.04, 9.07], [-0.77, 5.83, 9.05], [-3.29, 5.88, 9.0], [-4.59, 8.06, 9.07], [-0.77, 7.27, 10.99], [0.48, 4.96, 11.2], [-1.93, 5.21, 11.17], [-3.4, 7.24, 11.19], [5.49, 6.55, 0.84], [6.76, 4.4, 0.84], [4.22, 4.38, 0.77], [2.93, 6.57, 0.84], [1.7, 5.83, 2.9], [0.44, 8.03, 2.87], [2.96, 8.03, 2.87], [4.22, 5.83, 2.88], [2.97, 5.09, 4.95], [1.71, 7.3, 4.93], [4.24, 7.29, 4.94], [5.5, 5.11, 4.97], [4.24, 4.38, 7.02], [2.98, 6.52, 6.99], [5.5, 6.57, 7.06], [6.78, 4.4, 7.03], [2.95, 7.92, 8.91], [4.29, 5.86, 9.18], [1.72, 5.8, 9.14], [0.47, 8.07, 9.07], [5.67, 7.2, 11.3], [5.54, 4.88, 11.22], [3.04, 5.17, 11.22], [1.62, 7.2, 11.21], [3.15, 0.45, 10.98]]}, "run_times": ["search for forms and paths on the learned potential PET-MAD, 18 runs (107 to 147 atoms): 2 to 2,734 s each on 8 vCPUs (AMD EPYC, Intel Xeon).", "search for forms and paths on the learned potential PET-MAD, 2 runs (146 to 148 atoms): 992 to 8,194 s each on 16 vCPUs (AMD EPYC).", "force constants on the learned potential PET-MAD, from which DFT's optimiser starts, 12 runs (146 to 147 atoms): 43 to 175 s each on 8 vCPUs (AMD EPYC, Intel Xeon).", "r²SCAN relaxations of forms, paths and saddles in the DFT code, 15 runs (146 to 147 atoms): 11 to 114 s each on one H100.", "r²SCAN single point, with a search for lower electronic states, in the DFT code, 14 runs (107 to 147 atoms): 38 to 82 s each on one H100.", "PBEsol stresses of the perfect crystal, for its lattice, in the DFT code (1 atoms): 4 s on 16 vCPUs (AMD EPYC).", "PBEsol single point, with a search for lower electronic states, in the DFT code, 8 runs (107 to 147 atoms): 22 to 37 s each on one H100.", "RPBE stresses of the perfect crystal, for its lattice, in the DFT code (1 atoms): 5 s on 16 vCPUs (AMD EPYC).", "RPBE single point, with a search for lower electronic states, in the DFT code, 8 runs (107 to 147 atoms): 25 to 43 s each on one H100.", "r²SCAN single point, with a search for lower electronic states, in the DFT code (147 atoms): 881 s on 16 vCPUs (AMD EPYC).", "PBEsol single point, with a search for lower electronic states, in the DFT code (147 atoms): 477 s on 16 vCPUs (AMD EPYC).", "RPBE single point, with a search for lower electronic states, in the DFT code (147 atoms): 590 s on 16 vCPUs (AMD EPYC).", "r²SCAN relaxations of forms, paths and saddles in the DFT code, 6 runs (107 to 108 atoms): 215 to 519 s each on 8 vCPUs (AMD EPYC 9755)."]}